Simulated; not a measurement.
{"subject": "a clean grain boundary", "material": "NiSi (MnP type)", "boundary": "(011) twin boundary", "method": "Plane-wave PAW DFT in our DFT code, at 0 K, without vibrations or spin–orbit coupling. The cell is a periodic bicrystal of 80 atoms, with two equivalent boundaries about 14 Å apart. r²SCAN relaxed its atoms (to 0.01 eV/Å, from a shaken start in place of the program's test for saddles) and its third vector, with the other two held at r²SCAN's bulk lattice. The boundary's energy is the bicrystal's excess over the perfect crystal, on the same k-points in the plane. The work of separation is the energy to part one boundary into two faces in the same repeat, so it has no plastic work and no larger reconstruction. The faces are as the cut leaves them, and may keep part of the boundary. r²SCAN relaxed the faces on a coarser mesh, and their energy is on the bicrystal's. The values in PBEsol and RPBE are single points on r²SCAN's structures, scaled evenly to each method's own bulk volume. The bicrystal's mesh has 112 k-points, a Gaussian smearing of 0.15 eV is extrapolated to none, and the smooth cutoff's middle is 480 eV in r²SCAN, 450 eV in PBEsol and 450 eV in RPBE. The search for lower electronic states was on for these energies.", "search": "Potentials only proposed the structures. 854 trials, many with annealing, varied the grains' slide and the boundary's number of atoms, in repeats of up to 3 coincidence cells, at the crystal's own composition. Most ran on the learned potential NEP89, and the learned potential PET-MAD ranked the best. The first two searches, which were independent, ended on the same energy. No other form came close on the potential, and r²SCAN relaxed this one. The cut is the weakest that the potential found among 56 flat and wavy ones.", "lab_check": "Our energies of conducting compounds' boundaries have no lab check, as we found no usable measurement.", "our_tests": "These are of samples from all our crystals. Of 62 boundaries searched again, about three times as long and from other seeds, 4 fell by 3 to 5% in energy and no other by over 1%. In 30, grains 1.7 times as thick changed the energy by 1.3% on average (at most 6.5%), and the excess volume by 0.03 Å (10% of its mean). Relaxing 13 again, with no symmetry and the program's own tolerances and test for saddles, left 12 within 0.5%, while one grain of the other transformed. On six, VASP's r²SCAN was within 3% of our DFT code's in the work of separation, and in the energy within 4%, or 0.003 J/m² for a twin of 0.02.", "doubts": ["Its work of separation is an upper bound, as a larger repeat or a further search may find a weaker cut."], "geometry": {"relation": "The upper grain is the lower one turned by 180° about the boundary's normal.", "disorientation_deg": 62, "lower_grain's_directions": {"x": "[100]", "y": "[01-1]"}, "r²SCAN_lattice_constants_A": [5.111, 3.345, 5.569], "space_group": "Pnma", "in_series": ["twins by 180° about the boundary's normal"]}, "boundary_energy_J_m2": {"r²SCAN": 0.279, "PBEsol": 0.291, "RPBE": 0.23}, "work_of_separation_J_m2": {"r²SCAN": 3.16, "PBEsol": 3.47, "RPBE": 2.52}, "agreement": "The methods agree on the sign of the boundary's energy, and span 22% of r²SCAN's value. The methods agree on the sign of the work of separation, and span 30% of r²SCAN's value.", "r²SCAN_form": {"about": "A bond joins unlike atoms within 2.94 Å, so any between like atoms go uncounted. An atom is disturbed if its nearest shells, of twelve or more atoms, lie, as a root mean square, over a tenth of the shortest bond from their places in either grain. A hole's radius is the distance from its middle to the nearest nucleus. Counts are for one boundary.", "excess_volume_A3_per_A2": 0.04, "repeat_in_coincidence_cells": 1, "repeat's_area_A2": 33.2, "the_boundary's_plane_is": "a glide plane", "disturbed_atoms_per_nm2": 12.0, "net_bonds_missing_per_nm2": 0.0, "bonds_cut_in_separation_per_nm2": 24.1, "shortest_distances_A": {"bicrystal": {"Ni–Ni": 2.6, "Ni–Si": 2.22, "Si–Si": 2.59}, "bulk": {"Ni–Ni": 2.64, "Ni–Si": 2.26, "Si–Si": 2.65}}, "roomiest_hole's_radius_A": {"bicrystal": 1.95, "bulk": 1.93}}, "r²SCAN_sites": {"about": "The 5 most disturbed of the boundary's unlike sites, and then the bulk's.", "columns": ["element", "height_over_the_boundary_A", "in_each_repeat", "bonds", "shortest_bond_A", "mean_bond_A", "voronoi_volume_A3", "bader_charge_e"], "rows": [["Ni", 0.0, 2, 6, 2.24, 2.3, 11.2, -0.65], ["Ni", 0.0, 2, 6, 2.32, 2.39, 12.0, -0.36], ["Si", 0.95, 4, 6, 2.31, 2.34, 12.4, 0.48], ["Si", 1.96, 4, 6, 2.22, 2.33, 12.2, 0.56], ["Ni", 2.69, 4, 6, 2.22, 2.33, 11.6, -0.52], ["Ni", "bulk", null, 6, 2.26, 2.34, 11.5, -0.53], ["Si", "bulk", null, 6, 2.26, 2.34, 12.3, 0.53]]}, "r²SCAN_structure": {"about": "The relaxed bicrystal, in Cartesian Å. One boundary lies at z = 14.37, and the other at about 0.", "cell": [[5.111, 0.0, 0.0], [0.0, 6.496, 0.0], [0.0, 0.0, 28.746]], "atoms": ["Ni 1.28 5.98 0.00", "Ni 3.83 2.73 0.00", "Ni 3.83 5.33 0.00", "Ni 1.28 2.09 0.00", "Si 4.71 0.76 0.95", "Si 0.40 4.01 0.95", "Si 2.26 5.54 1.96", "Si 2.85 2.29 1.96", "Ni 1.22 0.96 2.69", "Ni 3.89 4.21 2.69", "Ni 3.80 0.41 3.07", "Ni 1.32 3.66 3.07", "Si 0.35 5.59 3.84", "Si 4.77 2.34 3.84", "Si 2.92 3.99 4.79", "Si 2.19 0.74 4.79", "Ni 3.87 5.94 5.59", "Ni 1.24 2.69 5.59", "Ni 3.79 2.11 5.93", "Ni 1.32 5.36 5.93", "Si 4.75 4.06 6.70", "Si 0.36 0.81 6.70", "Si 2.92 5.69 7.67", "Si 2.19 2.44 7.67", "Ni 1.24 4.39 8.45", "Ni 3.87 1.14 8.45", "Ni 1.31 0.55 8.78", "Ni 3.80 3.80 8.78", "Si 4.74 5.75 9.58", "Si 0.37 2.50 9.58", "Si 2.21 4.15 10.53", "Si 2.90 0.90 10.53", "Ni 1.24 6.08 11.30", "Ni 3.87 2.83 11.30", "Ni 3.77 5.53 11.69", "Ni 1.34 2.28 11.69", "Si 0.29 4.20 12.41", "Si 4.82 0.96 12.41", "Si 2.15 5.73 13.42", "Si 2.96 2.49 13.42", "Ni 3.83 0.52 14.37", "Ni 1.28 3.76 14.37", "Ni 1.28 1.16 14.37", "Ni 3.83 4.41 14.37", "Si 0.40 5.73 15.32", "Si 4.71 2.49 15.32", "Si 2.85 0.96 16.33", "Si 2.26 4.20 16.33", "Ni 3.89 5.53 17.06", "Ni 1.22 2.28 17.06", "Ni 1.32 6.08 17.44", "Ni 3.80 2.83 17.44", "Si 4.77 0.90 18.22", "Si 0.35 4.15 18.22", "Si 2.19 2.50 19.16", "Si 2.92 5.75 19.16", "Ni 1.24 0.55 19.96", "Ni 3.87 3.80 19.96", "Ni 1.32 4.39 20.30", "Ni 3.79 1.14 20.30", "Si 0.36 2.44 21.08", "Si 4.75 5.69 21.08", "Si 2.19 0.81 22.04", "Si 2.92 4.06 22.04", "Ni 3.87 2.11 22.82", "Ni 1.24 5.36 22.82", "Ni 3.80 5.94 23.16", "Ni 1.31 2.69 23.16", "Si 0.37 0.74 23.96", "Si 4.74 3.99 23.96", "Si 2.90 2.34 24.90", "Si 2.21 5.59 24.90", "Ni 3.87 0.41 25.68", "Ni 1.24 3.66 25.68", "Ni 1.34 0.96 26.06", "Ni 3.77 4.21 26.06", "Si 4.82 2.29 26.79", "Si 0.29 5.54 26.79", "Si 2.96 0.76 27.80", "Si 2.15 4.01 27.80"]}, "run_times": ["search for the boundary's low forms, on the learned potential NEP89 (in LAMMPS) and the learned potential PET-MAD, 2 runs: 749 to 830 s each on 16 vCPUs (AMD EPYC).", "r²SCAN relaxation of the bulk, in our DFT code (8 atoms): 140 s on 16 vCPUs (AMD EPYC).", "r²SCAN relaxation of one form of the boundary, with single points of it and of the perfect crystal, in our DFT code (80 atoms): 135 s on 16 vCPUs (AMD EPYC).", "choice of the supercell (160 atoms): 1 s on 16 vCPUs (Intel Xeon).", "r²SCAN relaxation of the boundary's supercell, in our DFT code, 2 runs (160 atoms): 20 to 74 s each on 16 vCPUs (AMD EPYC).", "search for the weakest cut, on the learned potential PET-MAD (80 atoms): 58 s on 16 vCPUs (AMD EPYC).", "r²SCAN relaxation and single point of the cleaved cell, in our DFT code (80 atoms): 624 s on 16 vCPUs (AMD EPYC).", "r²SCAN single points of the bicrystal and the perfect crystal, in our DFT code (80 atoms): 347 s on 16 vCPUs (AMD EPYC).", "PBEsol relaxation of the bulk, in our DFT code (8 atoms): 64 s on 16 vCPUs (AMD EPYC).", "PBEsol single points of the bicrystal and the perfect crystal, in our DFT code (80 atoms): 146 s on 16 vCPUs (AMD EPYC).", "PBEsol single point of the cleaved cell, in our DFT code (80 atoms): 184 s on 16 vCPUs (AMD EPYC).", "RPBE relaxation of the bulk, in our DFT code (8 atoms): 64 s on 16 vCPUs (AMD EPYC).", "RPBE single points of the bicrystal and the perfect crystal, in our DFT code (80 atoms): 164 s on 16 vCPUs (AMD EPYC).", "RPBE single point of the cleaved cell, in our DFT code (80 atoms): 211 s on 16 vCPUs (AMD EPYC)."]}